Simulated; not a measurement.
{"solid": "Ti4P3", "about": "A crystal that was tested as a rival to conductors in their atomic layer deposition. It may be unstable, or no solid at these temperatures. It was relaxed from a database's structure, with no shaking. No other forms were searched, so this needn't be the lowest or the usual one.", "method": "Plane-wave PAW DFT, with no Hubbard U or spin–orbit coupling. rev-vdW-DF2 made the structures, and the other functionals are single points on those. Each energy had a search for lower electronic states, and is extrapolated to no smearing. optB88-vdW is close kin to rev-vdW-DF2, so their agreement shows little, and RPBE has no dispersion, which leaves layered and molecular crystals strained or unbound. Every functional's thermal terms come from rev-vdW-DF2's harmonic phonons (by phonopy), at a fixed volume, with no electronic, magnetic or configurational entropy. Melting, sublimation and other changes of phase are ignored.", "lab_check": "This sort of solid hasn't been checked against measurements here.", "formation_in_eV_an_atom": {"from": "solid Ti and black phosphorus", "static_energy": {"rev-vdW-DF2": -1.208, "r²SCAN+rVV10": -1.284, "optB88-vdW": -1.179, "RPBE": -1.141}, "agreement_on_that": "The methods agree on the sign, and range over 0.14 eV an atom, or 12% of their mean.", "enthalpy_at_298_K": {"rev-vdW-DF2": -1.206, "r²SCAN+rVV10": -1.282, "optB88-vdW": -1.177, "RPBE": -1.139}, "free_energy_at_200_°C": {"rev-vdW-DF2": -1.185, "r²SCAN+rVV10": -1.26, "optB88-vdW": -1.156, "RPBE": -1.118}, "free_energy_at_300_°C": {"rev-vdW-DF2": -1.18, "r²SCAN+rVV10": -1.256, "optB88-vdW": -1.151, "RPBE": -1.113}, "free_energy_at_400_°C": {"rev-vdW-DF2": -1.175, "r²SCAN+rVV10": -1.251, "optB88-vdW": -1.146, "RPBE": -1.109}}, "in_rev-vdW-DF2": {"space_group": "I-43d (220)", "volume_in_Å³_an_atom": 14.47, "shortest_distances_in_Å": {"P–Ti": 2.455, "Ti–Ti": 2.861}, "structure": {"cell": {"a_Å": 6.408, "b_Å": 6.408, "c_Å": 6.408, "alpha": 109.471, "beta": 109.471, "gamma": 109.471}, "fractional_positions": "Ti 0.5000 0.0000 0.3606; Ti 0.5000 0.0000 0.8606; Ti 0.6394 0.6394 0.6394; Ti 0.0000 0.3606 0.5000; Ti 0.1394 0.1394 0.1394; Ti 0.8606 0.5000 0.0000; Ti 0.0000 0.8606 0.5000; Ti 0.3606 0.5000 0.0000; P 0.1250 0.7500 0.8750; P 0.8750 0.1250 0.7500; P 0.6250 0.3750 0.2500; P 0.3750 0.2500 0.6250; P 0.7500 0.8750 0.1250; P 0.2500 0.6250 0.3750"}, "phonons": {"atoms_in_the_supercell": 56, "highest_in_cm⁻¹_with_no_LO–TO_splitting": 396, "zero_point_energy_in_eV_an_atom": 0.048, "entropy_at_298_K_in_J/K_a_mole_of_formula_units": 162.2}}, "run_times": ["rev-vdW-DF2 relaxation of a crystal (14 atoms): 7 s on 16 vCPUs (AMD EPYC).", "rev-vdW-DF2 single point, with a search for lower electronic states (14 atoms): 16 s on 16 vCPUs (AMD EPYC).", "r²SCAN+rVV10 single point, with a search for lower electronic states (14 atoms): 52 s on 16 vCPUs (AMD EPYC).", "optB88-vdW single point, with a search for lower electronic states (14 atoms): 17 s on 16 vCPUs (AMD EPYC).", "RPBE single point, with a search for lower electronic states (14 atoms): 13 s on 16 vCPUs (AMD EPYC).", "rev-vdW-DF2 forces for phonopy's finite displacements, in the DFT code (56 atoms): 82 s on 16 vCPUs (AMD EPYC)."]}